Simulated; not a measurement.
{"reaction": "CoCp2 + N2H4 → Co(NH2NH)Cp + CpH", "what": "Protolysis in the gas: the NH2NH of N2H4 takes the place of Cp on Co, and that leaves with its H.", "abbreviations": {"CpH": "cyclopentadiene, C5H6", "Cp": "cyclopentadienyl, C5H5"}, "about": "One reaction of two uncharged molecules in the gas. The first is a precursor for atomic layer or chemical vapour deposition, a fragment of one or the product of its earlier exchanges, and the other a co-reactant, etchant, by-product or radical that it may meet. Such reactions run where doses overlap, and are only analogues of those on a surface. The reaction was listed by rule, so the same pair may react faster in another way, and its molecules may never have been made. Each is taken as a monomer, though some, such as BH3 and many of Al's, dimerise. Formulas show which atoms are joined, and no multiple bonds.", "method": {"program": "PySCF 2.15.1, in Gaussian basis sets with density fitting. Elements beyond Kr have scalar-relativistic core potentials, and lighter ones no relativity.", "search": "The learned potential OrbMol-v2 searched each molecule's shapes, conformers and spins. It sought the path from random guesses with the bonds half made, and by drawing the free molecules together, and followed each saddle down on both sides. Isomers of one complex are taken to interconvert freely.", "structures": "The lowest few forms of each molecule and the lowest path's saddles were relaxed in ωB97X-D3(BJ), in def2-TZVP with def2-SVP on C and H. So were that path's intermediates, and the reactants' complex and the deepest one where the potential binds them by over 34 kJ/mol, in one whole spin. That functional also gave the harmonic vibrations (by finite differences), the dipoles, the Mayer bond orders and the Hirshfeld charges, whose free atoms are spherical, spin-restricted Hartree–Fock ones.", "energies": "Single points on those structures in def2-TZVPD, with no counterpoise correction. ωB97M-V is the main method, and each molecule has the spin that is lowest in it. Open shells are unrestricted, and so is a singlet saddle, pair's complex or molecule with a partly filled d shell, where ωB97X-D3(BJ) finds that lower. Those states were tested for stability only in that functional, from which the others start. The d⁰ molecules of Cr, Ru and Os were tested too, unless a doubt says otherwise, but are taken as open shells only where all four functionals prefer that by 8 kJ/mol or more, since exact exchange favours it. Other singlet molecules are restricted and untested. r²SCAN has no exact exchange, and usually puts barriers too low. Spin–orbit coupling is left out, but for the levels of free O, OH and halogen atoms, which are from separate first-order PBE0 runs in our DFT code.", "thermal_terms": "Ideal gases at 1 bar, of rigid rotors with unscaled harmonic vibrations, each in one conformer. The entropy of modes under about 100 cm⁻¹ is damped by Grimme's formula. All the methods share these terms.", "rates": "Transition-state theory from the free reactants over each saddle, with Eckart's tunnelling. That is in series with their meeting, as hard spheres 5 Å across, and with the products' parting, by detailed balance with such a meeting (or for a single product, with its falling apart at kT/h). They're forward rates, in the limit of high pressure, with any complex in a steady state. An error of 10 kJ/mol changes one eightfold at 300 °C. The shared entropies' error can be tenfold too, and isn't in the spread."}, "known_errors": ["Against measurements on small molecules, ωB97M-V missed three of our five marks. Its reaction enthalpies are off by 7 kJ/mol on average (8%) in 27 cases with no transition metal, which passed, and by 20 (24%) in 14 with one, which missed. Its 16 rates of abstraction are off threefold on average, which passed. Its 12 other rates are off twentyfold, and their changes between like cases by 106%, which missed. The worst are its only two of transition metals: Ti(NMe2)4 with NH3 is ten million times too slow, for no known reason, and Fe(CO)4 with H2, which changes spin, 20,000 times too fast. Its 20 activation energies are off by 7 kJ/mol (42%), which missed. In that order CCSD(T), which lacks that Ti case, is off by 6%, 16%, elevenfold, eightfold and 21%. Four more cases have no calculated rate. Nearly all the rates are of silanes and germanes, and none is of Mo, W, Ru, Rh or Ir, nor of an exchange between centres, a silylation, an addition to an oxo or a transfer of O.", "In 47 random cases with a rate, most of them small, a separate search from other random starts gave one over ten times higher in 1 (2%), by 300,000 times, and over ten times lower in 2.", "DFT refines only the potential's lowest saddle for a stage, unless that fails. "], "molecules": {"CoCp2": {"spin": "doublet", "other_spins_over_it_kJ_mol": {"quartet": {"ωB97M-V": 6.2, "PW6B95-D3(BJ)": 14.9, "PBE0-D3(BJ)": 9.6, "r²SCAN-D4": 52.0}}, "reacting_bonds": ["Co–C 2.08 Å, order 0.49; summed over that group's 5 donor atoms, 2.18"], "charges_e": ["Co +0.12"], "dipole_D": 0.0, "symmetry_number": 10}, "N2H4": {"spin": "singlet", "reacting_bonds": ["H–N 1.02 Å, order 0.99"], "dipole_D": 2.04, "symmetry_number": 2}, "Co(NH2NH)Cp": {"spin": "doublet", "other_spins_over_it_kJ_mol": {"quartet": {"ωB97M-V": 14.5, "PW6B95-D3(BJ)": 22.4, "PBE0-D3(BJ)": 15.3, "r²SCAN-D4": 51.2}}, "reacting_bonds": ["Co–N 1.84 Å, order 0.89; summed over that group's 2 donor atoms, 1.45"], "charges_e": ["Co +0.11"], "dipole_D": 3.24, "symmetry_number": 1}, "CpH": {"spin": "singlet", "reacting_bonds": ["H–C 1.11 Å, order 0.92"], "dipole_D": 0.49, "symmetry_number": 2}}, "reaction_enthalpy_at_298_K_kJ_mol": {"ωB97M-V": 97.4, "PW6B95-D3(BJ)": 102.5, "PBE0-D3(BJ)": 97.0, "r²SCAN-D4": 98.3, "range": "5.5 kJ/mol, 6% of their mean size", "signs": "agree"}, "of_which_zero_point_kJ_mol": 0.5, "reaction_entropy_at_298_K_J_mol_K": 21.9, "ωB97M-V_reaction_free_energy_at_1_bar_kJ_mol": {"100 °C": 89.0, "200 °C": 86.5, "300 °C": 84.1, "400 °C": 81.6}, "paths": [{"whole_spin": "doublet", "tries": 224, "path": "The lowest found. A lower one may exist.", "stages": [{"saddle_between": "the reactants' complex and the products' complex, by descents on the potential, whose saddle is like this one", "imaginary_mode_cm-1": "617i", "enthalpy_over_the_free_reactants_at_298_K_kJ_mol": {"ωB97M-V": 121.4, "PW6B95-D3(BJ)": 127.1, "PBE0-D3(BJ)": 104.6, "r²SCAN-D4": 87.2, "range": "39.9 kJ/mol, 36% of their mean size", "signs": "agree"}, "of_which_zero_point_kJ_mol": -3.2, "entropy_at_298_K_J_mol_K": -160.2, "parting": ["Co–C 2.18 Å, order 0.43; summed over that group's 5 donor atoms, 0.86", "H–N 1.60 Å, order 0.19"], "forming": ["Co–N 1.89 Å, order 0.76; summed over that group's 2 donor atoms, 0.86", "H–C 1.21 Å, order 0.68"], "charge_on_the_first_reactants_atoms_e": 0.05, "spin_on_them": 1.03, "structure_Å": "Co 0.00 0.00 0.00; C 1.14 0.73 -1.65; H 1.81 1.59 -1.60; C -0.26 0.77 -1.91; H -0.85 1.67 -2.10; C -0.77 -0.58 -1.91; H -1.80 -0.88 -2.10; C 0.31 -1.43 -1.60; H 0.26 -2.51 -1.47; C 1.49 -0.62 -1.41; H 2.48 -1.00 -1.16; C -0.56 -1.45 1.85; H -1.13 -2.25 1.37; C 0.79 -1.18 1.65; H 1.48 -1.80 1.09; C 1.19 -0.16 2.63; H 2.20 0.26 2.70; C 0.12 0.16 3.40; H 0.09 0.91 4.19; C -1.08 -0.54 2.88; H -1.89 -0.86 3.55; N -1.23 1.18 0.81; H -1.47 0.34 2.15; H -2.09 1.29 0.29; N -0.72 2.50 1.01; H -0.09 2.45 1.80; H -0.15 2.78 0.21"}], "lowest_complexes_found": [{"what": "the products' complex", "enthalpy_over_the_free_reactants_at_298_K_kJ_mol": {"ωB97M-V": 73.9, "PW6B95-D3(BJ)": 79.6, "PBE0-D3(BJ)": 72.5, "r²SCAN-D4": 73.6, "range": "7.1 kJ/mol, 9% of their mean size", "signs": "agree"}, "entropy_at_298_K_J_mol_K": -127.3, "parting": ["Co–C 3.55 Å, order 0.00", "H–N 2.51 Å, order 0.00"], "forming": ["Co–N 1.85 Å, order 0.83; summed over that group's 2 donor atoms, 1.41", "H–C 1.11 Å, order 0.90"], "charge_on_the_first_reactants_atoms_e": -0.06, "spin_on_them": 1.01}]}], "rates": {"°C": [100, 200, 300, 400], "log10_rate_constant_cm3_per_molecule_and_s": {"ωB97M-V": [-31.7, -27.9, -25.5, -23.7], "PW6B95-D3(BJ)": [-32.5, -28.6, -26.0, -24.1], "PBE0-D3(BJ)": [-29.3, -26.1, -23.9, -22.4], "r²SCAN-D4": [-27.0, -24.2, -22.4, -21.1], "range": [5.5, 4.4, 3.6, 3.0]}, "ωB97M-V_log10_chance_per_collision": [-22.3, -18.6, -16.2, -14.5], "ωB97M-V_limited_at_300_°C_by": "a saddle", "ωB97M-V_tunnelling_factor_at_the_highest_saddle": [1.3, 1.2, 1.1, 1.1]}, "run_times": ["search over shapes, conformers and spins, with the learned potential OrbMol-v2, 4 runs (6 to 21 atoms): 16 to 168 s each on 4 vCPUs (AMD EPYC, Intel Xeon).", "ωB97X-D3(BJ) relaxations and vibrations, and single points in four functionals, in PySCF, 2 runs (16 to 21 atoms): 3,366 to 5,357 s each on 8 vCPUs (AMD EPYC).", "ωB97X-D3(BJ) relaxations and vibrations, and single points in four functionals, in PySCF, 2 runs (6 to 11 atoms): 35 to 154 s each on 4 vCPUs (AMD EPYC).", "search for a reaction's path, with the learned potential OrbMol-v2, 2 runs (27 atoms): 1,479 to 2,042 s each on 16 vCPUs (AMD EPYC).", "ωB97X-D3(BJ) saddle search and vibrations, and single points in four functionals, in PySCF (27 atoms): 4,979 s on 16 vCPUs (AMD EPYC).", "ωB97X-D3(BJ) relaxation of a complex, its vibrations, and single points in four functionals, in PySCF (27 atoms): 4,200 s on 16 vCPUs (AMD EPYC)."]}